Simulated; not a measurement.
{"material": "Pnnm PtO₂(010) on Pnma GdAlO₃(001)", "family": "junctions of semiconductors and insulators", "design": {"substrate": "GdAlO3", "film": "PtO2", "fit": 1}, "method": "One abrupt interface between two stoichiometric slabs in vacuum, at 0 K, with the film strained to the substrate. Indices are on the axes of each space group's standard setting. Each crystal was relaxed beforehand in r²SCAN+rVV10 in VASP. The learned potential PET-MAD ranked its faces and endings, and with D3 chose the arrangement, and but for magnetic metals and some other magnets set the film's thinning and inner displacements and each slab's far face, which DFT holds as they are. r²SCAN+rVV10 in our DFT code (PAW, 480 eV, dipole correction) relaxed up to 6 Å on each side of the interface, and the same atoms of each slab alone, for up to three pairs of endings. The values are those of the pair with the highest work of separation less the cost of its two cuts, which is the potential's less what the bare slabs gain in DFT. Band edges are those of the unstrained bulk crystals in HSE06, plus any spin–orbit shift from r²SCAN in VASP, lined up by the atoms' potentials in each slab's middle, and followed to the interface along any field there.", "check_against_measurements": {"summary": "The valence offsets were compared with published measurements on 103 pairs, whatever face was measured, and the conduction offsets on 40, many of them derived from measured gaps. They were 0.91 and 0.93 eV off (root mean square). Half of the valence offsets were within 0.38 eV, but 19 missed by over 1 eV, and the worst by 3.9 eV. Sorted afterwards, those with a face that is said to be made neutral by a partly filled plane, or with a warning of a field, did no better than predicting no change, and those with a gap of over 6 eV were about 1.2 eV off. The work and the dipole are unchecked. About a fifth of the library was added after this comparison: most of its magnets, ordered alloys and semimetals, every crystal of over 24 atoms, and those with Pr, Nd or a noble gas.", "properties": {"valence offset": {"bar": "missed, with a mean error in a change of 0.92 eV, against a bar of 0.35 and 1.76 for predicting no change", "least_change_taken_as_resolved": "0.95 eV"}, "conduction offset": {"bar": "missed, with a mean error in a change of 0.70 eV, against a bar of 0.35 and 1.42 for predicting no change", "least_change_taken_as_resolved": "0.95 eV"}}}, "known_limit": "Where our DFT code holds a lanthanide's 4f shell in the core, it uses pslibrary's PAW files with an added f projector. That projector was set by agreement with VASP, so a repeat in VASP isn't wholly independent.", "warnings": ["The 4f electrons of Gd are held in the core, as for a trivalent atom, by pslibrary's PAW files with an added f projector that was set by agreement with VASP.", "Nothing tests how far the two crystals would react in time, or whether this interface could be grown. Other faces, endings or oxygen contents can give very different values."], "caution": "Some of these results are doubtful; see the notes after them.", "substrate": {"formula": "GdAlO3", "space_group": "Pnma", "lattice_lengths_A": [5.278, 7.403, 5.214], "face": "(001)", "cells_in_the_ending": 1, "outer_planes_before_relaxing": "O₂, O at 0.7 Å, Gd₂Al₂ at 1.1 Å, O at 1.5 Å", "on_the_relaxed_bare_face": "each element's outermost atom lies at a depth of 0.0 Å for O, 0.8 Å for Gd and 1.0 Å for Al", "hse06_gap_eV": 6.84, "r2scan_rvv10_gap_without_spin_orbit_coupling_eV": 5.81, "spin_orbit_coupling_included": true, "bare_ionisation_energy_eV": 7.66, "bare_electron_affinity_eV": 0.82}, "film": {"formula": "PtO2", "space_group": "Pnnm", "lattice_lengths_A": [4.501, 4.525, 3.154], "face": "(010)", "cells_in_the_ending": 1, "outer_planes_before_relaxing": "O, Pt at 1.1 Å, O₂ at 2.2 Å (the cut goes through a plane of O₂, and leaves it partly filled, with O)", "on_the_relaxed_bare_face": "each element's outermost atom lies at a depth of 0.0 Å for O and 1.2 Å for Pt", "note": "The lattice lengths are the unstrained crystal's, and the bare levels the strained film's.", "hse06_gap_eV": 2.11, "r2scan_rvv10_gap_without_spin_orbit_coupling_eV": 0.87, "spin_orbit_coupling_included": true, "bare_ionisation_energy_eV": 8.65, "bare_electron_affinity_eV": 6.54}, "fit": "3 cells of PtO₂(010) on 1 of GdAlO₃(001), with [101] along [100], in 39.1 Å² and 160 atoms; the film is strained by −3.7% and −4.7% in the plane and +5.3% along its normal", "values": {"valence_offset_eV": 1.7, "conduction_offset_eV": -3.03, "work_of_separation_J_per_m2": 3.34, "shortest_distance_across_A": 1.87, "interface_dipole_eV": 2.69, "alignment": "straddling (type I), with the lower conduction edge in PtO₂ and the higher valence edge in PtO₂"}, "standard_errors": {"work_of_separation_J_per_m2": 0.03, "interface_dipole_eV": 0.22}, "definitions": {"valence_offset_eV": "The film's valence edge less the substrate's.", "conduction_offset_eV": "The film's conduction edge less the substrate's.", "work_of_separation_J_per_m2": "The energy to part the interface into two relaxed slabs, with the film still strained.", "shortest_distance_across_A": "The shortest distance between an atom of the substrate and one of the film.", "interface_dipole_eV": "How far joining raises the film's levels against the substrate's, from where a common vacuum level puts them.", "standard_errors": "Rough allowances for tied endings, a field in a slab, charge in r²SCAN's bands or a semimetal's gap on the k-mesh. They aren't statistical, and leave out the method's own error."}, "search": ["the learned potential PET-MAD, with D3's dispersion, relaxed 48 placings of 2 pairs of endings, and has a work of separation of 3.23 J/m² for this one", "GdAlO₃ ends, before relaxing and in one cell of its face, in O₂, O at 0.7 Å, Gd₂Al₂ at 1.1 Å, O at 1.5 Å", "PtO₂ ends, before relaxing and in one cell of its face, in O, Pt at 1.1 Å, O₂ at 2.2 Å (the cut goes through a plane of O₂, and leaves it partly filled, with O)", "the potential has no spin, and was given Y in place of Gd"], "other_endings": ["in the same DFT with GdAlO₃ ending in O, O at 0.4 Å, O at 1.1 Å, Gd₂Al₂ at 1.5 Å (the cut goes through a plane of O₂, and leaves it partly filled, with O), which ranks 0.07 J/m² behind: valence offset +1.70 eV, conduction offset −3.02 eV, dipole +2.25 eV and work of separation 3.41 J/m², with a bare ionisation energy of 8.11 eV for GdAlO₃ and O–Al nearest across (its joined cell's furthest atom, of O, moved 0.65 Å; less sure, for next to no gap in the joined cell and states deep in a bare slab's gap)", "another pair of endings ties with the first, in this ranking or in the potential's alone, so its values could have come first"], "bonding": "shortest distance across 1.87 Å (O–Al, the film's atom first); contacts within 1.17 times their covalent radii and 0.7 Å of both atoms' shortest: O–Al 5.1 per nm² at 1.87–1.94 Å, Pt–O 7.7 per nm² at 1.97–2.25 Å, O–Gd 5.1 per nm² at 2.12–2.45 Å", "structure": {"cell_A": [[5.278, 0.0, 0.0], [0.0, 7.403, 0.0], [0.0, 0.0, 56.0]], "symbols": "O O O Gd Al Al Gd O O O O O O Gd Al Al Gd O O O O O O Gd Al Al Gd O O O O O O Gd Al Al Gd O O O O O O Gd Al Al Gd O O O O O O Gd Al Al Gd O O O O O O Gd Al Al Gd O O O O Pt O O Pt O O Pt O O Pt O O Pt O O Pt O O Pt O O Pt O O Pt O O Pt O O Pt O O Pt O O Pt O O Pt O O Pt O O Pt O O Pt O O Pt O O Pt O O Pt O O Pt O O Pt O O Pt O O Pt O O Pt O O Pt O O Pt O O Pt O O Pt O O Pt O", "substrate_atoms": 70, "positions_from_the_learned_potential_A": [[1.69, 3.58, 7.21], [1.69, 0.13, 7.21], [5.28, 5.55, 7.75], [2.72, 1.85, 8.05], [0.14, 7.35, 8.18], [0.14, 3.75, 8.18], [2.41, 5.55, 8.01], [5.06, 1.85, 8.26], [3.75, 3.98, 9.14], [3.76, 7.12, 9.14], [1.06, 3.98, 9.73], [1.07, 7.12, 9.73], [2.49, 1.85, 10.26], [4.99, 5.55, 10.62], [2.64, 0.0, 10.69], [2.64, 3.7, 10.69], [0.23, 1.85, 10.76], [2.77, 5.55, 11.11], [4.16, 3.37, 11.78], [4.16, 0.33, 11.78], [1.55, 3.38, 12.22], [1.55, 0.32, 12.22], [0.08, 5.55, 12.89], [2.85, 1.85, 13.23], [0.0, 0.0, 13.28], [0.0, 3.7, 13.28], [2.42, 5.55, 13.33], [5.2, 1.85, 13.68], [3.77, 4.0, 14.4], [3.77, 7.1, 14.4], [1.13, 4.0, 14.77], [1.13, 7.1, 14.77], [2.56, 1.85, 15.49], [5.06, 5.55, 15.84], [2.64, 0.0, 15.89], [2.64, 3.7, 15.89], [0.22, 1.85, 15.94], [2.72, 5.55, 16.29], [4.15, 3.4, 17.01], [4.15, 0.3, 17.01], [1.51, 3.4, 17.38], [1.51, 0.3, 17.38], [0.08, 5.55, 18.1], [2.85, 1.85, 18.45], [0.0, 0.0, 18.5], [0.0, 3.7, 18.5], [2.42, 5.55, 18.55], [5.2, 1.85, 18.89], [3.76, 4.0, 19.61], [3.73, 7.1, 19.56], [1.12, 4.03, 19.98], [1.11, 7.08, 19.99], [2.53, 1.85, 20.66], [5.04, 5.55, 21.01], [2.62, 7.4, 21.06], [2.63, 3.72, 21.11], [0.24, 1.91, 21.14], [2.76, 5.56, 21.47], [4.13, 3.37, 22.3], [4.18, 0.37, 22.13], [1.47, 3.34, 22.53], [1.5, 0.32, 22.59], [0.11, 5.56, 23.15], [2.9, 1.82, 23.47], [5.21, 7.38, 23.64], [0.09, 3.75, 23.83], [2.4, 5.63, 23.72], [5.22, 1.91, 24.35], [1.37, 4.26, 25.0], [3.63, 7.15, 24.61], [1.05, 4.84, 48.79], [1.7, 6.23, 47.61], [0.46, 5.25, 46.39], [3.1, 5.25, 46.54], [4.4, 6.19, 45.29], [0.45, 7.1, 44.1], [1.34, 4.63, 44.08], [1.76, 6.19, 42.92], [0.4, 5.3, 41.76], [3.04, 5.3, 41.69], [4.4, 6.19, 40.53], [0.47, 7.09, 39.38], [1.35, 4.62, 39.31], [1.76, 6.19, 38.15], [0.4, 5.3, 36.99], [3.04, 5.3, 36.93], [4.4, 6.19, 35.77], [0.47, 7.09, 34.61], [1.35, 4.62, 34.55], [1.76, 6.19, 33.39], [0.4, 5.3, 32.23], [3.04, 5.3, 32.17], [4.39, 6.2, 31.01], [0.44, 7.11, 29.84], [1.35, 4.65, 29.83], [1.74, 6.21, 28.64], [0.4, 5.28, 27.5], [3.03, 5.36, 27.36], [4.45, 6.18, 26.21], [0.8, 6.96, 25.21], [2.81, 7.3, 48.79], [3.46, 1.3, 47.61], [2.22, 0.32, 46.39], [4.86, 0.31, 46.54], [0.88, 1.25, 45.29], [2.21, 2.17, 44.1], [3.1, 7.1, 44.08], [3.51, 1.26, 42.92], [2.16, 0.36, 41.76], [4.8, 0.37, 41.69], [0.88, 1.26, 40.53], [2.23, 2.15, 39.38], [3.11, 7.09, 39.31], [3.51, 1.26, 38.15], [2.16, 0.36, 36.99], [4.8, 0.37, 36.93], [0.88, 1.26, 35.77], [2.23, 2.15, 34.61], [3.11, 7.09, 34.55], [3.51, 1.26, 33.39], [2.16, 0.36, 32.23], [4.8, 0.37, 32.17], [0.88, 1.26, 31.01], [2.23, 2.17, 29.86], [3.08, 7.11, 29.81], [3.52, 1.26, 28.64], [2.14, 0.37, 27.49], [4.78, 0.35, 27.37], [0.89, 1.26, 26.26], [2.55, 1.96, 25.53], [4.57, 2.37, 48.79], [5.22, 3.77, 47.61], [3.98, 2.79, 46.39], [1.34, 2.78, 46.54], [2.64, 3.72, 45.29], [3.97, 4.64, 44.1], [4.86, 2.16, 44.08], [5.27, 3.73, 42.92], [3.92, 2.83, 41.76], [1.28, 2.83, 41.69], [2.64, 3.73, 40.53], [3.99, 4.62, 39.38], [4.87, 2.15, 39.31], [5.27, 3.73, 38.15], [3.92, 2.83, 36.99], [1.28, 2.83, 36.93], [2.64, 3.73, 35.77], [3.99, 4.62, 34.61], [4.87, 2.15, 34.55], [5.27, 3.73, 33.39], [3.92, 2.83, 32.23], [1.28, 2.83, 32.17], [2.64, 3.74, 31.02], [3.97, 4.65, 29.85], [4.86, 2.16, 29.82], [0.0, 3.74, 28.68], [3.98, 2.83, 27.52], [1.29, 2.81, 27.5], [2.65, 3.69, 26.37], [4.01, 4.47, 25.06]], "relaxed_positions_A": [[1.69, 3.58, 7.21], [1.69, 0.13, 7.21], [5.28, 5.55, 7.75], [2.72, 1.85, 8.05], [0.14, 7.35, 8.18], [0.14, 3.75, 8.18], [2.41, 5.55, 8.01], [5.06, 1.85, 8.26], [3.75, 3.98, 9.14], [3.76, 7.12, 9.14], [1.06, 3.98, 9.73], [1.07, 7.12, 9.73], [2.49, 1.85, 10.26], [4.99, 5.55, 10.62], [2.64, 0.0, 10.69], [2.64, 3.7, 10.69], [0.23, 1.85, 10.76], [2.77, 5.55, 11.11], [4.16, 3.37, 11.78], [4.16, 0.33, 11.78], [1.55, 3.38, 12.22], [1.55, 0.32, 12.22], [0.08, 5.55, 12.89], [2.85, 1.85, 13.23], [0.0, 0.0, 13.28], [0.0, 3.7, 13.28], [2.42, 5.55, 13.33], [5.2, 1.85, 13.68], [3.77, 4.0, 14.4], [3.77, 7.1, 14.4], [1.13, 4.0, 14.77], [1.13, 7.1, 14.77], [2.56, 1.85, 15.49], [5.06, 5.55, 15.84], [2.64, 0.0, 15.89], [2.64, 3.7, 15.89], [0.22, 1.85, 15.94], [2.72, 5.55, 16.29], [4.15, 3.4, 17.01], [4.15, 0.3, 17.01], [1.51, 3.4, 17.38], [1.51, 0.3, 17.38], [0.08, 5.55, 18.1], [2.85, 1.85, 18.45], [0.0, 0.0, 18.5], [0.0, 3.7, 18.5], [2.42, 5.55, 18.55], [5.2, 1.85, 18.89], [3.79, 3.98, 19.66], [3.76, 7.12, 19.61], [1.14, 4.01, 19.95], [1.12, 7.11, 19.98], [2.55, 1.85, 20.72], [5.07, 5.55, 21.06], [2.62, 7.41, 21.08], [2.61, 3.71, 21.12], [0.17, 1.9, 21.15], [2.71, 5.56, 21.46], [4.06, 3.4, 22.41], [4.13, 0.35, 22.22], [1.39, 3.37, 22.51], [1.45, 0.3, 22.61], [0.07, 5.56, 23.25], [2.8, 1.84, 23.56], [5.19, 7.38, 23.72], [0.07, 3.75, 23.9], [2.44, 5.62, 23.74], [5.27, 1.88, 24.4], [1.44, 4.17, 25.0], [3.63, 7.15, 24.72], [1.08, 4.81, 48.88], [1.73, 6.2, 47.7], [0.49, 5.22, 46.48], [3.14, 5.22, 46.63], [4.44, 6.16, 45.37], [0.48, 7.07, 44.19], [1.38, 4.6, 44.16], [1.79, 6.16, 43.0], [0.44, 5.27, 41.84], [3.08, 5.27, 41.78], [4.43, 6.16, 40.62], [0.5, 7.06, 39.46], [1.38, 4.59, 39.4], [1.79, 6.16, 38.24], [0.44, 5.27, 37.08], [3.08, 5.27, 37.02], [4.43, 6.16, 35.86], [0.5, 7.06, 34.7], [1.38, 4.59, 34.63], [1.79, 6.16, 33.48], [0.44, 5.27, 32.32], [3.08, 5.27, 32.25], [4.42, 6.18, 31.1], [0.47, 7.08, 29.94], [1.38, 4.63, 29.9], [1.77, 6.18, 28.72], [0.42, 5.25, 27.58], [3.05, 5.35, 27.43], [4.47, 6.17, 26.3], [0.82, 6.93, 25.28], [2.84, 7.27, 48.88], [3.49, 1.27, 47.7], [2.25, 0.29, 46.48], [4.89, 0.29, 46.63], [0.92, 1.22, 45.37], [2.24, 2.14, 44.19], [3.14, 7.07, 44.16], [3.55, 1.23, 43.0], [2.2, 0.34, 41.84], [4.84, 0.34, 41.78], [0.91, 1.23, 40.62], [2.26, 2.12, 39.46], [3.14, 7.06, 39.4], [3.55, 1.23, 38.24], [2.2, 0.34, 37.08], [4.84, 0.34, 37.02], [0.91, 1.23, 35.86], [2.26, 2.12, 34.7], [3.14, 7.06, 34.63], [3.55, 1.23, 33.48], [2.2, 0.34, 32.32], [4.84, 0.34, 32.25], [0.91, 1.23, 31.1], [2.26, 2.14, 29.95], [3.11, 7.08, 29.89], [3.54, 1.23, 28.73], [2.15, 0.35, 27.6], [4.79, 0.33, 27.43], [0.92, 1.23, 26.34], [2.63, 1.9, 25.67], [4.6, 2.34, 48.88], [5.25, 3.74, 47.7], [4.01, 2.76, 46.48], [1.38, 2.75, 46.63], [2.68, 3.69, 45.37], [4.0, 4.61, 44.19], [4.9, 2.13, 44.16], [5.31, 3.7, 43.0], [3.96, 2.8, 41.84], [1.32, 2.8, 41.78], [2.67, 3.7, 40.62], [4.02, 4.59, 39.46], [4.9, 2.12, 39.4], [5.31, 3.7, 38.24], [3.96, 2.8, 37.08], [1.32, 2.8, 37.02], [2.67, 3.7, 35.86], [4.02, 4.59, 34.7], [4.9, 2.12, 34.63], [5.31, 3.7, 33.48], [3.96, 2.8, 32.32], [1.32, 2.8, 32.25], [2.67, 3.71, 31.1], [4.0, 4.62, 29.94], [4.89, 2.13, 29.9], [0.03, 3.71, 28.76], [4.0, 2.82, 27.62], [1.31, 2.78, 27.57], [2.68, 3.66, 26.44], [4.05, 4.44, 25.16]], "largest_force_eV_per_A": 0.028}, "notes_on_the_results": {"warnings": ["Alone, the slab of PtO₂ has states deep in its gap, as a face that isn't fully reconstructed does. Its bare levels, the dipole and the work may therefore be far from a real surface's, and so may the line-up where the crystals hardly bond.", "The joined cell has next to no gap in r²SCAN, so the offsets depend on how the states there are filled.", "The joined cell has rearranged, moving an atom of O in GdAlO₃ by 2.3 Å, and another search could end elsewhere."]}, "run_times": ["structure search with the learned potential PET-MAD and D3 (160 atoms): 468 s on 16 vCPUs (AMD EPYC).", "r²SCAN+rVV10 potentials and edges of a bulk crystal in our DFT code (20 atoms): 5 s on 16 vCPUs (AMD EPYC).", "HSE06 band edges of a bulk crystal in our DFT code (20 atoms): 28 s on 16 vCPUs (AMD EPYC).", "r²SCAN+rVV10 potentials and edges of a bulk crystal in our DFT code (6 atoms): 5 s on 16 vCPUs (AMD EPYC).", "HSE06 band edges of a bulk crystal in our DFT code (6 atoms): 6 s on 16 vCPUs (AMD EPYC).", "r²SCAN+rVV10 relaxation of a slab in our DFT code, 4 runs (70 to 160 atoms): 169 to 3,987 s each on 16 vCPUs (AMD EPYC).", "r²SCAN+rVV10 single point of a slab in our DFT code, 4 runs (70 to 160 atoms): 78 to 2,502 s each on 16 vCPUs (AMD EPYC, Intel Xeon).", "r²SCAN+rVV10 relaxation of a slab in our DFT code (90 atoms): 167 s on 16 vCPUs (AMD EPYC).", "r²SCAN+rVV10 single point of a slab in our DFT code (90 atoms): 69 s on 16 vCPUs (AMD EPYC)."]}